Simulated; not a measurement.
{"material": "amorphous Ge₂₇Ga₁₅Si₇Se₅₁", "family": "chalcogenide glasses", "design": {"Ge": 27, "As": 0, "Sb": 0, "Si": 7, "Ga": 15, "chalcogens": {"Se": 100}}, "nominal_atomic_percent": {"Ge": 27, "Ga": 15, "Si": 7, "Se": 51.0}, "method": "One small cell of this glass, which a learned potential quenched from the melt. r²SCAN-D3 in the DFT code relaxed the atoms without spin, in a cell whose volume the potential had set, and HSE06 was run on the result. A gap lies between a cell's highest filled and lowest empty levels at Γ. The gap without tail states leaves about four orbitals per hundred atoms out of each band. The formation energy is from the elements' crystals, with no correction. The quench is many orders of magnitude faster than any real melt's, and the glass has no hydrogen or pores, so a deposited film may be denser or lighter. This composition may crystallise or unmix when it is really melted. In tests r²SCAN-D3 lowered the potential's resting cells by 20 to 75 meV/atom, so the potential's structures are approximate.", "check_against_measurements": "None of these values has been checked against measurements.", "atoms_in_the_cell": {"Ga": 12, "Ge": 22, "Se": 42, "Si": 6}, "shows_crystalline_order": false, "formation_energy_ev_per_atom": -0.272, "r2scan_gap_ev": 0.832, "r2scan_gap_without_tail_states_ev": 1.733, "hse06_gap_ev": 1.121, "hse06_gap_without_tail_states_ev": 2.133, "relaxation": {"converged": true, "steps": 19, "energy_change_ev": -3.873, "largest_force_left_ev_per_angstrom": 0.05}, "structure_from_the_learned_potential": {"cubic_cell_side_angstrom": 13.005, "positions_angstrom": {"Ga": [[2.466, 12.524, 12.326], [2.155, 0.148, 2.824], [7.015, 3.278, 5.701], [3.01, 3.265, 4.698], [7.946, 4.567, 10.351], [0.415, 11.461, 12.845], [7.69, 5.596, 6.002], [1.281, 3.573, 12.816], [9.255, 2.256, 3.285], [9.891, 7.439, 2.367], [8.452, 2.637, 12.74], [1.666, 12.203, 8.571]], "Ge": [[5.834, 1.102, 2.759], [8.087, 7.507, 0.681], [1.56, 0.238, 5.186], [7.862, 1.258, 6.904], [8.8, 10.404, 6.153], [4.014, 10.195, 3.666], [9.637, 6.307, 4.602], [10.331, 12.18, 5.334], [2.548, 6.998, 10.972], [2.841, 1.912, 11.979], [1.032, 6.043, 2.492], [10.695, 6.139, 8.019], [7.769, 8.7, 4.514], [7.338, 1.489, 9.318], [0.677, 9.403, 10.184], [12.732, 11.651, 5.531], [2.519, 2.304, 9.564], [4.372, 1.374, 8.069], [5.239, 5.211, 0.263], [6.068, 8.826, 1.332], [5.044, 6.148, 3.313], [11.106, 11.983, 9.157]], "Se": [[6.574, 10.423, 3.086], [11.809, 4.072, 7.853], [1.025, 2.453, 5.699], [12.895, 10.63, 7.83], [6.421, 1.329, 0.149], [12.282, 3.657, 11.52], [11.457, 6.143, 1.017], [9.059, 12.916, 3.488], [5.925, 7.341, 5.506], [0.718, 9.237, 0.834], [3.901, 8.133, 2.161], [8.55, 8.455, 11.543], [3.252, 12.417, 6.713], [0.473, 1.135, 9.206], [2.867, 11.096, 10.351], [0.558, 3.482, 2.206], [3.591, 11.715, 1.602], [9.297, 2.487, 10.417], [10.431, 9.802, 2.672], [5.827, 9.177, 8.867], [10.241, 1.004, 6.895], [10.714, 3.995, 4.296], [8.315, 6.061, 8.447], [0.74, 9.746, 4.462], [6.829, 11.907, 6.592], [4.658, 3.274, 6.492], [3.572, 2.286, 2.513], [2.13, 4.857, 9.341], [5.756, 3.349, 10.014], [12.741, 12.524, 2.013], [11.859, 6.957, 9.951], [9.322, 10.043, 8.554], [5.502, 10.173, 12.457], [11.1, 7.474, 6.11], [6.857, 12.4, 10.404], [7.882, 5.083, 12.796], [11.764, 10.678, 11.279], [2.348, 5.737, 0.204], [5.098, 6.636, 11.113], [10.419, 2.294, 1.1], [7.05, 3.297, 3.214], [2.84, 5.652, 4.426]], "Si": [[12.855, 4.886, 9.711], [6.326, 8.639, 11.019], [11.388, 4.144, 2.095], [12.657, 10.232, 2.544], [7.199, 10.969, 8.692], [4.995, 2.92, 12.236]]}}, "structure_relaxed_by_dft": {"cubic_cell_side_angstrom": 13.005, "positions_angstrom": {"Ga": [[2.415, 12.627, 12.248], [2.135, 0.189, 2.937], [6.863, 3.239, 5.578], [2.864, 3.363, 4.672], [8.216, 4.061, 9.905], [0.35, 11.664, 12.995], [7.669, 5.513, 5.98], [1.549, 3.539, 12.731], [9.165, 2.38, 3.185], [9.834, 7.576, 2.349], [8.638, 2.533, 12.394], [1.753, 11.735, 8.775]], "Ge": [[5.795, 1.146, 2.586], [7.805, 7.316, 0.943], [1.411, 0.156, 5.282], [7.712, 1.186, 6.67], [8.832, 10.404, 5.964], [3.797, 10.308, 3.561], [9.564, 6.351, 4.528], [10.317, 12.299, 5.169], [2.818, 7.4, 11.642], [3.022, 1.913, 11.649], [1.144, 6.145, 2.311], [10.781, 6.289, 8.015], [7.688, 8.661, 4.446], [6.287, 1.123, 8.669], [0.473, 9.214, 10.786], [12.566, 11.674, 6.041], [2.092, 2.47, 9.313], [3.904, 1.265, 7.993], [5.836, 5.19, 0.177], [6.251, 9.106, 1.481], [4.946, 6.153, 3.528], [11.583, 11.628, 8.896]], "Se": [[6.413, 10.593, 3.42], [12.199, 4.419, 7.948], [1.006, 2.418, 5.792], [0.338, 9.77, 8.313], [6.563, 1.299, 13.003], [12.519, 3.782, 11.495], [11.395, 6.265, 0.921], [8.804, 0.08, 3.453], [5.941, 7.317, 5.671], [0.852, 9.414, 1.066], [4.095, 8.159, 2.233], [8.548, 8.397, 11.811], [3.216, 12.225, 6.783], [0.403, 0.63, 9.182], [2.906, 10.845, 10.637], [0.558, 3.539, 2.102], [3.662, 11.963, 1.584], [9.509, 2.114, 10.21], [10.364, 9.951, 2.584], [5.892, 9.083, 8.99], [10.02, 0.9, 6.983], [10.747, 4.044, 4.115], [8.391, 5.948, 8.345], [0.522, 9.829, 4.69], [6.794, 11.745, 6.503], [4.548, 3.094, 6.392], [3.469, 2.323, 2.537], [2.127, 5.977, 9.681], [5.88, 3.28, 9.748], [12.685, 12.681, 2.212], [11.471, 7.087, 10.156], [9.313, 9.891, 8.327], [5.428, 10.173, 12.53], [11.071, 7.52, 6.005], [6.95, 12.439, 10.23], [8.222, 4.877, 12.195], [11.634, 10.805, 11.475], [2.708, 5.582, 0.398], [5.274, 6.562, 11.092], [10.408, 2.287, 1.057], [6.982, 3.411, 3.09], [2.674, 5.757, 4.509]], "Si": [[12.988, 5.321, 9.928], [6.404, 8.6, 11.198], [11.415, 4.244, 1.865], [12.614, 10.361, 2.683], [7.251, 10.873, 8.643], [5.161, 2.947, 12.027]]}}, "run_times": ["a learned potential's quench at 0.5 K/ps in LAMMPS, 4 melts to a run, 4 runs (400 atoms): 4,908 to 6,961 s each on 4 vCPUs (AMD EPYC, Intel Xeon).", "a learned potential's quench of 6 small cells in LAMMPS (81 atoms): 269 s on 4 vCPUs (AMD EPYC).", "r²SCAN-D3 relaxation, 6 runs (78 to 82 atoms): 155 to 306 s each on 16 vCPUs (AMD EPYC, Intel Xeon).", "r²SCAN-D3 single point, 6 runs (78 to 82 atoms): 9 to 32 s each on 16 vCPUs (AMD EPYC, Intel Xeon).", "HSE06 single point, 6 runs (78 to 82 atoms): 24 to 44 s each on 16 vCPUs (AMD EPYC)."]}